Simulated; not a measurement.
{"formula": "InNb6S8", "space_group": "P-3", "property": "orbital make-up of the electronic states", "method": {"name": "r²SCAN, with Löwdin's projections of the states", "program": "our DFT code", "known_error": "In our tests on 61 crystals, our DFT code and VASP agreed within 0.05 eV on a centre and 1 point on a share nine times in ten, but another choice of orbitals often changes a share by 10 to 60% of itself, and typically moves a centre by 0.1 eV, or by 0.3 for an early metal's d and 0.7 for a metal's p."}, "notes": ["Our DFT code projects the states on free atoms' orbitals, made orthogonal by Löwdin's method, and our own script averages over energy, so counts and shares are approximate.", "A shell's centre is the mean energy of the middle 80% of its filled states, over all its element's atoms, and its marks are the means around their 10% and 90% points. Its count includes its share of the bonds, so a formally empty shell has one too.", "Energies are from the Fermi level, and states are counted down to −17 eV. A shell may have gaps between its marks, so its centre is a mean and needn't be a level. Weight in a distant band can pull a mark far out, and the centre too.", "Densities of states are of both spins, and are converged to about 5%, except beside narrow peaks and in dips. Those at the Fermi level are averaged over about 0.1 eV, so beside a steep edge they take in its tail.", "The rest of the states lies in shells that aren't named, such as most elements' outer s, or in no orbital, as between the atoms. Most metals' empty p shells aren't projected on, so their neighbours' counts and shares take in part of that weight.", "These states are calculated without spin–orbit coupling, which would split In 5p."], "structure": {"cell": {"a": 9.716, "c": 3.366}, "sites": [["In", "1a", 0, 0, 0], ["Nb", "6g", 0.1093, 0.4857, 0.2493], ["S", "2d", "1/3", "2/3", 0.7495], ["S", "6g", 0.0587, 0.713, 0.2515]], "relaxed_in": "r²SCAN", "starting_structure": "a guess, made by putting other elements into another crystal's structure, and relaxing or resizing it with learned potentials"}, "values": {"filled_shells": {"In 5s": {"electrons_per_atom": 1.7, "centre_eV": -4.11, "lower_mark_eV": -6.9, "upper_mark_eV": -1.9}, "In 5p": {"electrons_per_atom": 1.1, "centre_eV": null, "lower_mark_eV": null, "upper_mark_eV": -0.4}, "Nb 4d": {"electrons_per_atom": 4.2, "centre_eV": -3.06, "lower_mark_eV": null, "upper_mark_eV": -0.5}, "S 3p": {"electrons_per_atom": 4.5, "centre_eV": -4.58, "lower_mark_eV": -6.6, "upper_mark_eV": -2.6}}, "states_at_the_fermi_level_per_eV_per_atom": 0.19, "mean_states_per_eV_per_atom_in_ranges_from_the_fermi_level": {"−1.5 to 0 eV": 0.48, "−0.3 to 0 eV": 0.35, "0 to 0.3 eV": 0.16, "0 to 1.5 eV": 0.36}, "shares_at_the_fermi_level_percent": {"Nb 4d": 62, "In 5p": 18, "S 3p": 14, "In 5s": 1, "the rest": 5}, "states_at_the_fermi_level_per_eV_per_atom_of_its_element": {"In 5s": 0.04, "In 5p": 0.52, "Nb 4d": 0.3, "S 3p": 0.051}}, "ground_state": {"method": "r²SCAN", "program": "our DFT code", "energy_above_hull_meV_per_atom": 0, "magnetic_order": "none"}, "notes_on_the_results": {"notes": ["Part of In 5p lies far down, among the s bands, which pull its lower mark down to −13.7 eV, and can pull its centre too, which comes out at −5.03 eV, so neither is given as a value.", "Part of Nb 4d lies far down, among the s bands, which pull its lower mark down to −8.8 eV, so that isn't given as a value.", "Within 1.5 eV of the Fermi level the density of states, per eV and atom and averaged over about 0.1 eV, is highest (0.87) at +1.20 eV. It stays above half of that from +0.98 to +1.48 eV. Within 1.5 eV of the Fermi level it is lowest (0.11) at +0.75 eV.", "The remaining notes are on the crystal's structure and ground state.", "The crystal's relaxation began in space group P3 with 15 atoms in the primitive cell, and ended within 0.03 Å of the higher symmetry of space group P-3."]}, "run_times": {"this_property": ["Our DFT code, r²SCAN single point with density of states (15 atoms, 275 k-points, 1,280-point k-mesh for the density of states): 64 s on 16 vCPUs (AMD EPYC)."]}}